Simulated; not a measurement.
{"series": "Adsorption of H2S and the thiols, RSH, on hydroxylated monoclinic ZrO₂(-111), with 4.5 bridging OH per nm²", "what_changes": "the group R", "about": "These values are gathered from the members' own records, and the series may have further members that aren't given here. A pair of members is compared in the methods that have both. The methods disagree on it if two put it in opposite orders, each by more than any stated margin, and it's otherwise too close to tell if one is within that margin. Signs are counted likewise. A percentage is null where the mean size is within the margin. Agreement between methods doesn't show that they're right.", "quantities": [{"quantity": "adsorption energy, in eV", "methods_and_checks": ["Plane-wave PAW DFT, with one adsorbate in a periodic slab's cell. A learned potential proposed the poses, r²SCAN+rVV10 relaxed the best, and the other functionals took its lowest structure, which they relaxed again on metals and left as it was elsewhere, so another form may be lower in them. Each value is for the lowest structure found in which the adsorbate stays whole, counted from the clean slab and the free adsorbate, and is negative for binding. A member that reacted in every start, or in effect in its lowest structure, is missing. Reactions weren't searched for and no barrier was calculated, so a member with no remark on a lower product may be only metastable too. Members can also differ in their cell, as each one's coverage shows, and unlike surfaces in their slab's thickness and in how fully they're ended."], "members": [{"member": "H2S", "note": "0.8 per nm²; S bonded to the surface's Zr at 2.92 Å, hydrogen-bonded; the search also met a lower product of a reaction, at -1.19 eV in r²SCAN+rVV10; its class is unchecked against measurements", "r²SCAN+rVV10": -0.72, "rev-vdW-DF2": -0.63, "RPBE-D3": -0.61, "HSE06-D3": -0.79, "ωB97M-V": -0.71}, {"member": "MeSH", "note": "0.8 per nm²; S bonded to the surface's Zr at 2.85 Å, hydrogen-bonded; the search also met a lower product of a reaction, at -1.03 eV in r²SCAN+rVV10; its class is unchecked against measurements", "r²SCAN+rVV10": -0.88, "rev-vdW-DF2": -0.78, "RPBE-D3": -0.76, "HSE06-D3": -0.97, "ωB97M-V": -0.89}, {"member": "EtSH", "note": "0.8 per nm²; S bonded to the surface's Zr at 2.90 Å, hydrogen-bonded; the search also met a lower product of a reaction, at -1.35 eV in r²SCAN+rVV10; its class is unchecked against measurements", "r²SCAN+rVV10": -0.92, "rev-vdW-DF2": -0.81, "RPBE-D3": -0.82, "HSE06-D3": -1.05, "ωB97M-V": -0.94}, {"member": "BuSH", "note": "0.8 per nm²; S bonded to the surface's Zr at 2.83 Å, hydrogen-bonded, with 1 Zr–O bond of the slab opened; the search also met a lower product of a reaction, at -1.28 eV in r²SCAN+rVV10; its class is unchecked against measurements", "r²SCAN+rVV10": -1.11, "rev-vdW-DF2": -0.98, "RPBE-D3": -1.05, "HSE06-D3": -1.33, "ωB97M-V": -1.06}, {"member": "HexSH", "note": "0.8 per nm²; S bonded to the surface's Zr at 2.91 Å, hydrogen-bonded; the search also met a lower product of a reaction, at -1.31 eV in r²SCAN+rVV10; its class is unchecked against measurements", "r²SCAN+rVV10": -1.24, "rev-vdW-DF2": -1.05, "RPBE-D3": -1.12, "HSE06-D3": -1.42, "ωB97M-V": -1.31}, {"member": "PhSH", "note": "0.8 per nm²; S bonded to the surface's Zr at 2.92 Å; the search also met a lower product of a reaction, at -1.54 eV in r²SCAN+rVV10; its class is unchecked against measurements", "r²SCAN+rVV10": -1.11, "rev-vdW-DF2": -0.94, "RPBE-D3": -0.99, "HSE06-D3": -1.3, "ωB97M-V": -1.19}], "agreement": {"margin": 0.05, "all methods": {"on_each_member's_sign": {"agree": 6, "disagree": 0}, "on_each_pair's_order": {"agree": 13, "disagree": 1, "too_close_to_tell": 1}}, "rev-vdW-DF2 against r²SCAN+rVV10": {"on_each_member's_sign": {"agree": 6, "disagree": 0}, "on_each_pair's_order": {"agree": 13, "disagree": 0, "too_close_to_tell": 2}, "mean_difference": 0.132, "mean_absolute_difference_as_percent_of_the_mean_size": 13.2, "mean_absolute_difference_in_changes_between_members_as_percent_of_their_mean_size": 21.0}, "RPBE-D3 against r²SCAN+rVV10": {"on_each_member's_sign": {"agree": 6, "disagree": 0}, "on_each_pair's_order": {"agree": 13, "disagree": 0, "too_close_to_tell": 2}, "mean_difference": 0.105, "mean_absolute_difference_as_percent_of_the_mean_size": 10.5, "mean_absolute_difference_in_changes_between_members_as_percent_of_their_mean_size": 10.6}, "HSE06-D3 against r²SCAN+rVV10": {"on_each_member's_sign": {"agree": 6, "disagree": 0}, "on_each_pair's_order": {"agree": 13, "disagree": 0, "too_close_to_tell": 2}, "mean_difference": -0.147, "mean_absolute_difference_as_percent_of_the_mean_size": 14.7, "mean_absolute_difference_in_changes_between_members_as_percent_of_their_mean_size": 31.6}, "ωB97M-V against r²SCAN+rVV10": {"on_each_member's_sign": {"agree": 6, "disagree": 0}, "on_each_pair's_order": {"agree": 13, "disagree": 0, "too_close_to_tell": 2}, "mean_difference": -0.02, "mean_absolute_difference_as_percent_of_the_mean_size": 4.0, "mean_absolute_difference_in_changes_between_members_as_percent_of_their_mean_size": 25.9}}}]}